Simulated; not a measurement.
{"property": "local vibrational modes of a defect", "host": "wurtzite AlN", "formula": "AlN", "defect": "C on a site of N paired with Si on a site of Al", "symbol": "C_N–Si_Al", "charge": "+1", "space_group_of_the_host": "P6_3mc", "series": ["Local modes of C on a site of N paired with another defect, in wurtzite AlN", "Local modes of C_N–Si_Al in wurtzite AlN, by charge", "Local modes of C_N–Si_Al(+1) across hosts"], "method": "Every value is calculated by DFT, and not measured, in the plane-wave PAW program VASP 6.6.1, and is in the meta-GGA r²SCAN unless it's under another method's name. The cell has 72 sites, on the lattice of r²SCAN in our DFT code, with one mean-value k-point, a cutoff of 500 eV and the PAW files Al, C_GW_new, N_GW_new and Si. Its charge has a uniform background, and its forces no correction for that. Each run began with a rough one in PBEsol, from neutral atoms, whose mismatch in charge can set off a BRMIX warning there. The form and spin that it starts from were the lowest at this charge in HSE06, in a search of many sites, shapes and spins in our DFT code, on an earlier build, in which this charge is stable for some Fermi levels. That leaves out states whose carrier spreads into the host's bands. Such a search misses a lower form in about 4% of cases. r²SCAN relaxed that start, and moved each light atom (C#2 and Si#1) by ±0.02 Å along three axes. The other force constants began as the perfect supercell's in r²SCAN, with guessed springs for new bonds. Those that a local mode needs were then calculated, by further moves along it, until at least 95% of it lay along calculated moves. That analysis is by our own code. To compare methods, the screened hybrid HSE06 and the GGAs PBEsol and RPBE were each set to relax the defect in that cell, and to move one light atom there along its stiffest axis. All keep that one lattice. Each method's own would change its values. There is no dispersion term, spin–orbit coupling, temperature or zero-point expansion of the lattice.", "lab_check": "For modes of heavier atoms, r²SCAN passed a check against 45 measured lines in semiconductors, with none in an oxide. It found no mode for one. Its harmonic values of the rest were 2.0% off on average and 9% at worst, and its changes between defects in one host were 8% off, with the right sign in 269 of the 270 that were over 3%. HSE06 was about 2% off, and PBEsol and RPBE 3 to 4% too low. Over both H and heavier atoms, 45 isotope shifts were 4.6% off. Most of the measured lines were read in abstracts, reviews and tables, and no mode in a gap of the host's bands was among them.", "known_error": "In 95 defects in oxides, nitrides and other crystals with wide gaps, a cell of about twice this size changed local modes by 0.5% on average and 2.6% at most, but for one that relaxed otherwise. A 2×2×2 k-mesh changed those of about 120 defects by 0.2% on average and 3% at most. Harder PAW files at 950 eV changed 115 defects' modes by 0.5% on average and 7% at most. Moving every atom changed three defects' by at most 0.2%. A mode near a band's edge can count as local in one cell and not in another, and one can be missed if it's weakly localised, above all in a gap, or if it lies mostly on a displaced neighbour. Under 1,000 cm⁻¹ HSE06's values, which come from its forces, are now and then rough. ", "definitions": "A local mode here lies outside the perfect crystal's phonon bands (over 1% above their top, or in a gap and 2.5% clear of them), and has at least 30% of its kinetic energy on the light atoms and their neighbours. The defect's other atoms may have modes of their own, which are given apart, and only where they were calculated and lie over 2% above the bands. The point group is that of the atoms within about 3 Å of the defect, to 0.05 Å. Modes that it makes degenerate are given as one, at their mean, since the cell's shape and its k-points can split them, and can lower the point group too. Wavenumbers are harmonic unless they're called anharmonic, and are for each element's commonest isotope. Whether a mode shows in infrared absorption or Raman scattering isn't calculated. A light atom's force constants and own wavenumbers are with every other atom held, along its three principal axes, and aren't lines of a spectrum. Its quartiles are those of the wavenumbers among which its kinetic energy along that axis is shared once all atoms move. Inside the host's bands these are rough, since they rest mostly on the perfect crystal's force constants, and are no sharp lines. A small v is a vacancy.", "structure_in_r²SCAN": {"shape": "One Si lies on a 4-fold site of Al, with 3 N at 1.78 Å and 1 C at 1.82 Å. One C lies on a 4-fold site of N, with 1 Si at 1.82 Å and 3 Al at 1.98 to 2.08 Å. Those two atoms are 1.82 Å apart.", "point_group": "Cs", "atoms_Å": {"Si#1": "0.000 0.000 0.000", "C#2": "-0.003 1.742 -0.537", "N#3": "1.469 -0.821 -0.589", "N#4": "-1.468 -0.824 -0.589", "N#5": "0.000 0.030 1.784", "Al#6": "-1.631 2.770 -0.053", "Al#7": "1.630 2.768 -0.057", "Al#8": "0.005 1.893 -2.615"}, "largest_force_left_eV/Å": 0.006}, "electrons_in_r²SCAN": {"net_spin_μB": 1, "moments_in_the_atoms'_spheres_μB": {"C#2": 0.36}, "least_gap_within_one_spin_at_the_k_point_eV": 0.99, "energies_of_other_net_spins_above_it_unrelaxed_eV": {"3 μB": 5.61}}, "top_of_the_host's_phonon_bands_in_r²SCAN": "898 cm⁻¹, from the force constants of a perfect cell of 160 sites. Those lack the long-range field of the longest longitudinal optical waves, which may lie higher, or in a gap. Without that field a gap among the optical bands can also close, and a mode in it then isn't listed.", "local_modes": "In r²SCAN none was found about C#2 and Si#1, whose motion is shared among the host's own modes, or only weakly localised.", "light_atoms_in_r²SCAN": [{"atom": "C#2", "neighbours_Å": {"Si#1": 1.823, "Al#6": 1.984, "Al#7": 1.988, "Al#8": 2.083}, "principal_axes": [{"axis": "0.01 -0.97 0.24", "force_constant_eV/Å²": 27.2, "own_wavenumber_cm⁻¹": 784, "quartiles_cm⁻¹": [800, 890, 890]}, {"axis": "0.99 -0.03 -0.13", "force_constant_eV/Å²": 15.4, "own_wavenumber_cm⁻¹": 591, "quartiles_cm⁻¹": [510, 610, 680]}, {"axis": "0.13 0.24 0.96", "force_constant_eV/Å²": 13.1, "own_wavenumber_cm⁻¹": 544, "quartiles_cm⁻¹": [500, 550, 580]}]}, {"atom": "Si#1", "neighbours_Å": {"N#3": 1.783, "N#4": 1.784, "N#5": 1.785, "C#2": 1.823}, "principal_axes": [{"axis": "0.02 -0.98 0.19", "force_constant_eV/Å²": 33.3, "own_wavenumber_cm⁻¹": 569, "quartiles_cm⁻¹": [350, 470, 750]}, {"axis": "-1.00 -0.02 0.02", "force_constant_eV/Å²": 29.7, "own_wavenumber_cm⁻¹": 537, "quartiles_cm⁻¹": [330, 450, 710]}, {"axis": "0.02 0.19 0.98", "force_constant_eV/Å²": 26.4, "own_wavenumber_cm⁻¹": 507, "quartiles_cm⁻¹": [290, 420, 660]}]}], "own_wavenumber_of_C#2_along_its_stiffest_axis": {"by_method_cm⁻¹": {"r²SCAN": 784, "HSE06": 786, "PBEsol": 778, "RPBE": 783}, "methods'_range_as_%_of_their_mean": 1.0}, "bonds_by_method_Å": {"C#2–Si#1": {"r²SCAN": 1.823, "HSE06": 1.825, "PBEsol": 1.821, "RPBE": 1.821}, "mean from Si#1 to N#3, N#4 and N#5": {"r²SCAN": 1.784, "HSE06": 1.78, "PBEsol": 1.787, "RPBE": 1.788}}, "host_crystal": {"primitive_cell_Å": ["3.1071 0.0000 0.0000", "-1.5536 2.6908 0.0000", "0.0000 0.0000 4.9789"], "supercell_matrices": {"72 sites": [[-3, -1, -1], [3, 1, -1], [0, -3, 1]]}}, "run_times": ["r²SCAN relaxation, force constants and local modes, in VASP, in the small cell (72 atoms): 2,921 s on 16 vCPUs (AMD EPYC).", "HSE06 relaxation and displacements, in VASP, in the small cell (72 atoms): 736 s on 32 vCPUs (AMD EPYC).", "PBEsol relaxation and displacements, in VASP, in the small cell (72 atoms): 174 s on 16 vCPUs (Intel Xeon).", "RPBE relaxation and displacements, in VASP, in the small cell (72 atoms): 237 s on 16 vCPUs (AMD EPYC).", "r²SCAN single point at another spin, in VASP, in the small cell (72 atoms): 113 s on 16 vCPUs (Intel Xeon)."]}